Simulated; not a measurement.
{"material": "P2₁/c Pd₇Se₂(10-1) on Pm-3m CsPbF₃(100)", "family": "metals on semiconductors and insulators", "design": {"substrate": "CsPbF3", "film": "Pd7Se2", "fit": 1}, "method": "One abrupt interface between two stoichiometric slabs in vacuum, at 0 K, with the film strained to the substrate. Indices are on the axes of each space group's standard setting. Each crystal was relaxed beforehand in r²SCAN+rVV10 in VASP. The learned potential PET-MAD ranked its faces and endings, and with D3 chose the arrangement, and but for magnetic metals and some other magnets set the film's thinning and inner displacements and each slab's far face, which DFT holds as they are. r²SCAN+rVV10 in our DFT code (PAW, 480 eV, dipole correction) relaxed up to 6 Å on each side of the interface, and the same atoms of each slab alone, for up to three pairs of endings. The values are those of the pair with the highest work of separation less the cost of its two cuts, which is the potential's less what the bare slabs gain in DFT. Band edges are those of the unstrained bulk crystals in HSE06, plus any spin–orbit shift, lined up by the atoms' potentials in each slab's middle, and followed to the interface along any field there. The spin–orbit shifts of CsPbF₃ are HSE06's own, on that build. They're how far the whole zone's edges move, against the mean potential, when the coupling is turned on.", "check_against_measurements": {"summary": "The barriers were compared with published measurements on 249 pairs, whatever face was measured and with a pair's two barriers related by its measured gap, and were 0.45 eV off for electrons and 0.53 for holes (root mean square), with the largest misses on wide gaps. Their differences between two substrates under one metal beat predicting none, though for electrons only narrowly without the gaps of over 5 eV, but those between two metals on one substrate didn't: they were 0.44 eV off against 0.38, though 70% of those measured at 0.2 eV or more had the right sign. The works were compared with those of 62 pairs, mostly from liquid drops on ceramics or glass and then raised by 28% (the median by which the solid metals' calculated surface energies exceed their liquids' measured surface tensions), and were 0.76 J/m² too high on average, most of all on nitrides, SiC and diamond, and their differences were worse than predicting none (1.04 against 0.54 J/m²). The dipole is unchecked. Where two metals' barriers were calculated to differ by 0.65 eV or more, the measured difference was typically a third of that, so a ranking of metals is the calculation's, and may not hold in real contacts. The 25 electron barriers that were calculated at 0.6 eV or less, with 1.5 eV or more for holes, were 0.5 eV too low on average. About a fifth of the library was added after this comparison: most of its magnets, ordered alloys and semimetals, every crystal of over 24 atoms, and those with Pr, Nd or a noble gas. Eleven electron barriers with those metals, seven of them Cr's, were then 0.77 eV off, or 0.43 without Cr on BN, which was 2.2 eV too low. Three more were stopped unfinished.", "properties": {"electron barrier": {"bar": "missed, with an error in a change of substrate of 0.63 eV, against a bar of 0.40 and 1.31 for predicting no change", "least_change_taken_as_resolved": "0.65 eV"}, "hole barrier": {"bar": "missed, with an error in a change of substrate of 0.80 eV, against a bar of 0.40 and 1.71 for predicting no change", "least_change_taken_as_resolved": "0.8 eV"}}, "failed": {"a barrier's change between two metals on one substrate": "an error of 0.44 eV, against a bar of 0.40 and 0.38 for predicting no change", "work of separation": "an error in a change of 1.04 J/m², against a bar of 0.45 and 0.54 for predicting no change"}}, "known_limit": "Against measurements of liquid metals on crystals with a gap, this method's works of separation did worse than predicting no change. They are those of ideal, clean faces, and can be many times the measured ones, above all on diamond, SiC and nitrides.", "warnings": ["Nothing tests how far the two crystals would react in time, or whether this interface could be grown. Other faces, endings or oxygen contents can give very different values."], "caution": "Some of these results are doubtful; see the notes after them.", "substrate": {"formula": "CsPbF3", "space_group": "Pm-3m", "lattice_lengths_A": [4.801, 4.801, 4.801], "face": "(100)", "cells_in_the_ending": 1, "outer_planes_before_relaxing": "PbF₂, CsF at 2.4 Å", "on_the_relaxed_bare_face": "each element's outermost atom lies at a depth of 0.0 Å for Pb, 0.4 Å for F and 2.3 Å for Cs", "hse06_gap_eV": 2.59, "r2scan_rvv10_gap_without_spin_orbit_coupling_eV": 3.04, "spin_orbit_coupling_included": true, "bare_ionisation_energy_eV": 4.74, "bare_electron_affinity_eV": 2.15}, "film": {"formula": "Pd7Se2", "space_group": "P2_1/c", "lattice_lengths_A": [5.568, 5.364, 9.458], "face": "(10-1)", "cells_in_the_ending": 1, "outer_planes_before_relaxing": "Pd, Se at 0.5 Å, Pd₃ at 1.0 Å, Pd₃ at 1.4 Å", "on_the_relaxed_bare_face": "each element's outermost atom lies at a depth of 0.0 Å for Pd and 0.0 Å for Se", "note": "The lattice lengths are the unstrained crystal's, and the bare levels the strained film's.", "bare_work_function_eV": 5.04}, "fit": "2 cells of Pd₇Se₂(10-1) on 5 of CsPbF₃(100), with [010] along [012], in 115.3 Å² and 190 atoms; the film is strained by +0.7% and +0.1% in the plane and −0.4% along its normal", "values": {"electron_barrier_eV": 1.93, "hole_barrier_eV": 0.66, "work_of_separation_J_per_m2": 0.64, "shortest_distance_across_A": 2.17, "interface_dipole_eV": 0.96}, "standard_errors": {}, "definitions": {"electron_barrier_eV": "The substrate's conduction edge less the Fermi level.", "hole_barrier_eV": "The Fermi level less the substrate's valence edge.", "work_of_separation_J_per_m2": "The energy to part the interface into two relaxed slabs, with the film still strained.", "shortest_distance_across_A": "The shortest distance between an atom of the substrate and one of the film.", "interface_dipole_eV": "How far joining raises the film's levels against the substrate's, from where a common vacuum level puts them."}, "search": ["the learned potential PET-MAD, with D3's dispersion, relaxed 96 placings of 6 pairs of endings, and has a work of separation of 0.66 J/m² for this one", "CsPbF₃ ends, before relaxing and in one cell of its face, in PbF₂, CsF at 2.4 Å", "Pd₇Se₂ ends, before relaxing and in one cell of its face, in Pd, Se at 0.5 Å, Pd₃ at 1.0 Å, Pd₃ at 1.4 Å"], "other_endings": ["in the same DFT with CsPbF₃ ending in CsF, PbF₂ at 2.4 Å, which ranks 0.03 J/m² behind: electron barrier 1.66 eV, hole barrier 0.93 eV, dipole +2.10 eV and work of separation 0.61 J/m², with a bare ionisation energy of 3.88 eV for CsPbF₃ and Pd–F nearest across (its joined cell's furthest atom, of F, moved 1.45 Å; less sure, for a rearranged joined cell)", "in the same DFT with Pd₇Se₂ ending in Se, Pd₃ at 0.5 Å, Pd₃ at 0.9 Å, Se at 1.4 Å, which ranks 0.08 J/m² behind: electron barrier 2.11 eV, hole barrier 0.48 eV, dipole +0.78 eV and work of separation 0.57 J/m², with a bare work function of 5.04 eV for Pd₇Se₂ and Pd–F nearest across (its joined cell's furthest atom, of Se, moved 0.92 Å; less sure, for a field in a slab)"], "bonding": "shortest distance across 2.17 Å (Pd–F, the film's atom first); contacts within 1.17 times their covalent radii and 0.7 Å of both atoms' shortest: Pd–F 0.9 per nm² at 2.17 Å, Pd–Pb 5.2 per nm² at 2.78–3.14 Å", "structure": {"cell_A": [[4.801, 9.603, 0.0], [-9.603, 4.801, 0.0], [0.0, 0.0, 43.2]], "symbols": "Cs F Pb F F Cs F Pb F F Cs F Pb F F Cs F Pb F F Cs F Pb F F Cs F Pb F F Cs F Pb F F Cs F Pb F F Cs F Pb F F Cs F Pb F F Cs F Pb F F Cs F Pb F F Cs F Pb F F Cs F Pb F F Cs F Pb F F Cs F Pb F F Cs F Pb F F Cs F Pb F F Cs F Pb F F Cs F Pb F F Se Pd Pd Pd Pd Pd Pd Se Pd Se Pd Pd Pd Pd Pd Pd Se Pd Se Pd Pd Pd Pd Pd Pd Se Pd Se Pd Pd Pd Pd Pd Pd Se Pd Se Pd Pd Pd Pd Pd Pd Se Pd Se Pd Pd Pd Pd Pd Pd Se Pd Se Pd Pd Pd Pd Pd Pd Se Pd Se Pd Pd Pd Pd Pd Pd Se Pd Se Pd Pd Pd Pd Pd Pd Se Pd Se Pd Pd Pd Pd Pd Pd Se Pd", "substrate_atoms": 100, "positions_from_the_learned_potential_A": [[-4.78, 4.8, 6.78], [-2.43, 7.2, 6.62], [-2.37, 7.22, 8.92], [-4.74, 7.17, 8.8], [-2.46, 4.82, 8.81], [-4.8, 4.8, 11.46], [-2.4, 7.2, 11.46], [-2.4, 7.2, 13.86], [-4.8, 7.2, 13.86], [-2.4, 4.8, 13.86], [-4.8, 4.8, 16.26], [-2.4, 7.2, 16.26], [-2.4, 7.2, 18.66], [-4.8, 7.2, 18.66], [-2.4, 4.8, 18.66], [-4.79, 4.89, 21.24], [-2.48, 7.04, 21.21], [-2.23, 7.38, 23.53], [-4.8, 7.61, 23.33], [-2.5, 4.9, 23.56], [-4.78, 9.61, 6.78], [-2.43, 12.0, 6.62], [-2.37, 12.02, 8.92], [-4.74, 11.97, 8.8], [-2.46, 9.63, 8.81], [-4.8, 9.6, 11.46], [-2.4, 12.0, 11.46], [-2.4, 12.0, 13.86], [-4.8, 12.0, 13.86], [-2.4, 9.6, 13.86], [-4.8, 9.6, 16.26], [-2.4, 12.0, 16.26], [-2.4, 12.0, 18.66], [-4.8, 12.0, 18.66], [-2.4, 9.6, 18.66], [-4.84, 9.54, 20.97], [-2.37, 12.1, 21.1], [-2.38, 11.81, 23.31], [-4.74, 11.87, 22.85], [-2.35, 9.63, 22.66], [-9.58, 4.8, 6.78], [-7.23, 7.2, 6.62], [-7.17, 7.22, 8.92], [0.06, 2.37, 8.8], [-7.26, 4.82, 8.81], [0.0, 0.0, 11.46], [-7.2, 7.2, 11.46], [-7.2, 7.2, 13.86], [-0.0, 2.4, 13.86], [-7.2, 4.8, 13.86], [0.0, 0.0, 16.26], [-7.2, 7.2, 16.26], [-7.2, 7.2, 18.66], [-0.0, 2.4, 18.66], [-7.2, 4.8, 18.66], [-9.49, 4.76, 21.04], [-7.07, 7.12, 21.1], [-7.38, 7.29, 23.37], [-0.06, 2.4, 22.85], [-7.21, 4.83, 23.12], [0.02, 4.8, 6.78], [2.38, 7.2, 6.62], [2.43, 7.22, 8.92], [0.06, 7.17, 8.8], [2.35, 4.82, 8.81], [-0.0, 4.8, 11.46], [2.4, 7.2, 11.46], [2.4, 7.2, 13.86], [-0.0, 7.2, 13.86], [2.4, 4.8, 13.86], [-0.0, 4.8, 16.26], [2.4, 7.2, 16.26], [2.4, 7.2, 18.66], [-0.0, 7.2, 18.66], [2.4, 4.8, 18.66], [-0.13, 4.88, 21.07], [2.41, 7.14, 21.03], [2.45, 7.18, 23.3], [0.06, 7.3, 22.91], [2.34, 4.82, 22.79], [0.02, 9.61, 6.78], [-2.43, 2.4, 6.62], [-2.37, 2.42, 8.92], [0.06, 11.97, 8.8], [2.35, 9.63, 8.81], [-0.0, 9.6, 11.46], [-2.4, 2.4, 11.46], [-2.4, 2.4, 13.86], [-0.0, 12.0, 13.86], [2.4, 9.6, 13.86], [-0.0, 9.6, 16.26], [-2.4, 2.4, 16.26], [-2.4, 2.4, 18.66], [-0.0, 12.0, 18.66], [2.4, 9.6, 18.66], [0.06, 9.59, 20.9], [-2.5, 2.78, 21.07], [-2.47, 2.36, 23.33], [-0.06, 11.86, 22.89], [2.43, 9.69, 22.6], [-0.18, 8.03, 36.58], [1.79, 5.92, 36.02], [-4.97, 9.71, 36.01], [-0.63, 10.33, 35.85], [-2.59, 8.28, 35.65], [1.99, 8.75, 35.74], [-4.95, 12.53, 35.45], [-2.46, 12.02, 35.84], [-3.0, 1.69, 34.75], [-6.21, 10.77, 34.22], [-3.09, 10.55, 33.94], [-0.74, 8.98, 33.55], [3.72, 9.48, 33.55], [1.65, 7.51, 33.3], [-2.93, 13.38, 33.44], [-0.55, 11.85, 33.09], [1.41, 9.94, 32.75], [-5.24, 11.94, 32.3], [-2.55, 9.14, 31.86], [-0.47, 7.15, 31.39], [2.08, 5.77, 31.19], [-2.67, 11.53, 31.2], [-4.77, 9.62, 30.92], [-0.28, 9.94, 30.91], [2.36, 8.75, 30.69], [-4.37, 13.12, 30.34], [-5.28, 2.94, 29.86], [1.02, 7.12, 29.38], [-5.73, 11.51, 29.03], [-3.1, 10.32, 28.72], [1.4, 10.68, 28.75], [-0.71, 8.72, 28.51], [4.16, 9.66, 28.53], [-2.88, 13.14, 28.19], [-0.9, 11.17, 27.84], [1.95, 8.29, 27.48], [-4.89, 10.39, 26.84], [-2.65, 8.24, 26.56], [-0.24, 7.02, 26.28], [-5.05, 12.75, 26.31], [2.4, 5.98, 26.07], [-2.61, 10.95, 26.01], [0.05, 9.84, 26.03], [2.74, 9.56, 25.6], [-7.42, 4.09, 25.36], [-2.58, 3.23, 36.58], [-0.61, 1.11, 36.02], [-7.37, 4.9, 36.01], [-3.03, 5.53, 35.85], [-4.99, 3.48, 35.65], [-0.41, 3.94, 35.74], [-7.35, 7.72, 35.45], [-4.86, 7.22, 35.84], [-0.6, 6.49, 34.75], [-8.61, 5.97, 34.22], [-5.49, 5.75, 33.94], [-3.14, 4.18, 33.55], [1.32, 4.68, 33.55], [-0.75, 2.71, 33.3], [-5.33, 8.57, 33.44], [-2.96, 7.04, 33.09], [-0.99, 5.14, 32.75], [-7.64, 7.14, 32.3], [-4.95, 4.34, 31.86], [-2.87, 2.35, 31.39], [-0.32, 0.97, 31.19], [-5.07, 6.73, 31.2], [-7.17, 4.82, 30.92], [-2.68, 5.14, 30.91], [-0.04, 3.95, 30.69], [-6.77, 8.34, 30.36], [-2.89, 7.74, 29.85], [-1.34, 2.33, 29.33], [-8.18, 6.75, 29.08], [-5.49, 5.52, 28.75], [-0.98, 5.86, 28.74], [-3.07, 3.91, 28.51], [1.74, 4.88, 28.52], [-5.29, 8.35, 28.25], [-3.27, 6.28, 27.85], [-0.45, 3.55, 27.38], [-7.28, 5.76, 26.99], [-5.01, 3.53, 26.61], [-2.64, 2.22, 26.28], [-7.43, 8.05, 26.26], [0.03, 1.17, 26.13], [-5.06, 6.31, 26.08], [-2.51, 5.13, 25.87], [0.26, 4.82, 25.46], [-4.93, 8.91, 25.07]], "relaxed_positions_A": [[-4.78, 4.8, 6.78], [-2.43, 7.2, 6.62], [-2.37, 7.22, 8.92], [-4.74, 7.17, 8.8], [-2.46, 4.82, 8.81], [-4.8, 4.8, 11.46], [-2.4, 7.2, 11.46], [-2.4, 7.2, 13.86], [-4.8, 7.2, 13.86], [-2.4, 4.8, 13.86], [-4.8, 4.8, 16.26], [-2.4, 7.2, 16.26], [-2.4, 7.2, 18.66], [-4.8, 7.2, 18.66], [-2.4, 4.8, 18.66], [-4.82, 4.88, 21.2], [-2.48, 7.0, 21.23], [-2.23, 7.36, 23.49], [-4.83, 7.58, 23.26], [-2.49, 4.93, 23.57], [-4.78, 9.61, 6.78], [-2.43, 12.0, 6.62], [-2.37, 12.02, 8.92], [-4.74, 11.97, 8.8], [-2.46, 9.63, 8.81], [-4.8, 9.6, 11.46], [-2.4, 12.0, 11.46], [-2.4, 12.0, 13.86], [-4.8, 12.0, 13.86], [-2.4, 9.6, 13.86], [-4.8, 9.6, 16.26], [-2.4, 12.0, 16.26], [-2.4, 12.0, 18.66], [-4.8, 12.0, 18.66], [-2.4, 9.6, 18.66], [-4.87, 9.52, 20.9], [-2.38, 12.14, 21.14], [-2.4, 11.75, 23.29], [-4.75, 11.81, 22.81], [-2.36, 9.62, 22.58], [-9.58, 4.8, 6.78], [-7.23, 7.2, 6.62], [-7.17, 7.22, 8.92], [0.06, 2.37, 8.8], [-7.26, 4.82, 8.81], [0.0, 0.0, 11.46], [-7.2, 7.2, 11.46], [-7.2, 7.2, 13.86], [0.0, 2.4, 13.86], [-7.2, 4.8, 13.86], [0.0, 0.0, 16.26], [-7.2, 7.2, 16.26], [-7.2, 7.2, 18.66], [0.0, 2.4, 18.66], [-7.2, 4.8, 18.66], [-9.52, 4.74, 21.0], [-7.13, 7.13, 21.14], [-7.42, 7.28, 23.36], [-0.08, 2.4, 22.81], [-7.23, 4.87, 23.1], [0.02, 4.8, 6.78], [2.38, 7.2, 6.62], [2.43, 7.22, 8.92], [0.06, 7.17, 8.8], [2.35, 4.82, 8.81], [0.0, 4.8, 11.46], [2.4, 7.2, 11.46], [2.4, 7.2, 13.86], [0.0, 7.2, 13.86], [2.4, 4.8, 13.86], [0.0, 4.8, 16.26], [2.4, 7.2, 16.26], [2.4, 7.2, 18.66], [0.0, 7.2, 18.66], [2.4, 4.8, 18.66], [-0.12, 4.85, 21.0], [2.42, 7.17, 21.06], [2.45, 7.13, 23.28], [0.04, 7.28, 22.87], [2.34, 4.82, 22.73], [0.02, 9.61, 6.78], [-2.43, 2.4, 6.62], [-2.37, 2.42, 8.92], [0.06, 11.97, 8.8], [2.35, 9.63, 8.81], [0.0, 9.6, 11.46], [-2.4, 2.4, 11.46], [-2.4, 2.4, 13.86], [0.0, 12.0, 13.86], [2.4, 9.6, 13.86], [0.0, 9.6, 16.26], [-2.4, 2.4, 16.26], [-2.4, 2.4, 18.66], [0.0, 12.0, 18.66], [2.4, 9.6, 18.66], [0.06, 9.57, 20.84], [-2.52, 2.81, 21.11], [-2.5, 2.35, 23.32], [-0.09, 11.83, 22.87], [2.39, 9.76, 22.57], [-0.17, 8.04, 36.56], [1.8, 5.92, 36.0], [-4.96, 9.72, 35.99], [-0.62, 10.34, 35.83], [-2.58, 8.29, 35.63], [2.0, 8.76, 35.72], [-4.94, 12.54, 35.43], [-2.45, 12.03, 35.82], [-2.99, 1.7, 34.73], [-6.21, 10.78, 34.2], [-3.08, 10.56, 33.92], [-0.73, 8.99, 33.53], [3.73, 9.49, 33.53], [1.66, 7.52, 33.29], [-2.92, 13.38, 33.42], [-0.55, 11.86, 33.07], [1.42, 9.95, 32.73], [-5.23, 11.95, 32.29], [-2.54, 9.15, 31.84], [-0.46, 7.16, 31.37], [2.09, 5.78, 31.17], [-2.66, 11.54, 31.19], [-4.76, 9.63, 30.9], [-0.27, 9.95, 30.89], [2.37, 8.76, 30.68], [-4.37, 13.13, 30.33], [-5.27, 2.94, 29.84], [1.04, 7.14, 29.36], [-5.67, 11.54, 28.97], [-3.08, 10.36, 28.69], [1.43, 10.71, 28.72], [-0.72, 8.76, 28.49], [4.19, 9.7, 28.5], [-2.86, 13.18, 28.19], [-0.89, 11.19, 27.81], [1.95, 8.31, 27.47], [-4.86, 10.36, 26.77], [-2.67, 8.21, 26.47], [-0.24, 7.0, 26.31], [-5.04, 12.75, 26.34], [2.42, 6.03, 26.05], [-2.57, 10.95, 25.98], [0.06, 9.83, 26.01], [2.81, 9.56, 25.6], [-7.43, 4.05, 25.3], [-2.58, 3.24, 36.56], [-0.6, 1.12, 36.0], [-7.36, 4.92, 35.99], [-3.02, 5.54, 35.83], [-4.98, 3.49, 35.63], [-0.4, 3.95, 35.72], [-7.34, 7.74, 35.43], [-4.85, 7.23, 35.82], [-0.59, 6.5, 34.73], [-8.61, 5.98, 34.2], [-5.48, 5.76, 33.92], [-3.13, 4.19, 33.53], [1.33, 4.69, 33.53], [-0.75, 2.72, 33.29], [-5.32, 8.58, 33.42], [-2.95, 7.05, 33.07], [-0.98, 5.15, 32.73], [-7.63, 7.15, 32.29], [-4.94, 4.35, 31.84], [-2.86, 2.36, 31.37], [-0.32, 0.98, 31.17], [-5.06, 6.74, 31.19], [-7.16, 4.83, 30.9], [-2.67, 5.15, 30.89], [-0.03, 3.96, 30.68], [-6.78, 8.36, 30.35], [-2.88, 7.75, 29.83], [-1.3, 2.35, 29.29], [-8.11, 6.78, 29.0], [-5.46, 5.55, 28.74], [-0.96, 5.87, 28.72], [-3.07, 3.93, 28.51], [1.77, 4.92, 28.48], [-5.3, 8.39, 28.24], [-3.25, 6.29, 27.86], [-0.45, 3.58, 27.34], [-7.21, 5.72, 26.94], [-5.0, 3.55, 26.55], [-2.62, 2.21, 26.28], [-7.44, 8.05, 26.22], [0.08, 1.21, 26.12], [-5.01, 6.38, 26.06], [-2.54, 5.11, 25.86], [0.33, 4.84, 25.42], [-4.96, 8.9, 24.98]], "largest_force_eV_per_A": 0.042}, "notes_on_the_results": {"warnings": ["The slab of CsPbF₃ carries a field, by which its levels are put 0.13 eV higher at the interface than in its middle. The values are less sure for that.", "The comparison with measurements had no search of the whole zone, and took every spin–orbit shift from r²SCAN, so it doesn't test how the edges of CsPbF₃ are found here."]}, "run_times": ["structure search with the learned potential PET-MAD and D3 (190 atoms): 460 s on 16 vCPUs (Intel Xeon).", "r²SCAN+rVV10 potentials and edges of a bulk crystal in our DFT code (5 atoms): 5 s on 16 vCPUs (AMD EPYC).", "HSE06 band edges of a bulk crystal in our DFT code (5 atoms): 5 s on 16 vCPUs (AMD EPYC).", "r²SCAN+rVV10 relaxation of a slab in our DFT code, 7 runs (90 to 190 atoms): 44 to 1,190 s each on 16 vCPUs (AMD EPYC, Intel Xeon).", "r²SCAN+rVV10 single point of a slab in our DFT code, 3 runs (190 atoms): 551 to 724 s each on 60 vCPUs (Intel Xeon).", "r²SCAN+rVV10 single point of a slab in our DFT code, 4 runs (90 to 100 atoms): 136 to 249 s each on 16 vCPUs (AMD EPYC, Intel Xeon).", "HSE06 band edges of CsPbF₃, at listed points and over the zone, in our DFT code (5 atoms): 9 s on 16 vCPUs (AMD EPYC).", "HSE06 band edges of CsPbF₃ over the zone, without and with spin–orbit coupling, each started from r²SCAN, in our DFT code (5 atoms): 24 s on 16 vCPUs (Intel Xeon)."]}